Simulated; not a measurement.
{"material": "P6₃/mmc AuSn(10-10) on P2₁/c SrNb₂O₆(101)", "family": "metals on semiconductors and insulators", "design": {"substrate": "SrNb2O6", "film": "AuSn", "fit": 1}, "method": "One abrupt interface between two stoichiometric slabs in vacuum, at 0 K, with the film strained to the substrate. Indices are on the axes of each space group's standard setting. Each crystal was relaxed beforehand in r²SCAN+rVV10 in VASP. The learned potential PET-MAD ranked its faces and endings, and with D3 chose the arrangement, and but for magnetic metals and some other magnets set the film's thinning and inner displacements and each slab's far face, which DFT holds as they are. r²SCAN+rVV10 in our DFT code (PAW, 480 eV, dipole correction) relaxed up to 6 Å on each side of the interface, and the same atoms of each slab alone, for up to three pairs of endings. The values are those of the pair with the highest work of separation less the cost of its two cuts, which is the potential's less what the bare slabs gain in DFT. Band edges are those of the unstrained bulk crystals in HSE06, plus any spin–orbit shift from r²SCAN in VASP, lined up by the atoms' potentials in each slab's middle, and followed to the interface along any field there.", "check_against_measurements": {"summary": "The barriers were compared with published measurements on 249 pairs, whatever face was measured and with a pair's two barriers related by its measured gap, and were 0.45 eV off for electrons and 0.53 for holes (root mean square), with the largest misses on wide gaps. Their differences between two substrates under one metal beat predicting none, though for electrons only narrowly without the gaps of over 5 eV, but those between two metals on one substrate didn't: they were 0.44 eV off against 0.38, though 70% of those measured at 0.2 eV or more had the right sign. The works were compared with those of 62 pairs, mostly from liquid drops on ceramics or glass and then raised by 28% (the median by which the solid metals' calculated surface energies exceed their liquids' measured surface tensions), and were 0.76 J/m² too high on average, most of all on nitrides, SiC and diamond, and their differences were worse than predicting none (1.04 against 0.54 J/m²). The dipole is unchecked. Where two metals' barriers were calculated to differ by 0.65 eV or more, the measured difference was typically a third of that, so a ranking of metals is the calculation's, and may not hold in real contacts. The 25 electron barriers that were calculated at 0.6 eV or less, with 1.5 eV or more for holes, were 0.5 eV too low on average. About a fifth of the library was added after this comparison: most of its magnets, ordered alloys and semimetals, every crystal of over 24 atoms, and those with Pr, Nd or a noble gas. Eleven electron barriers with those metals, seven of them Cr's, were then 0.77 eV off, or 0.43 without Cr on BN, which was 2.2 eV too low. Three more were stopped unfinished.", "properties": {"electron barrier": {"bar": "missed, with an error in a change of substrate of 0.63 eV, against a bar of 0.40 and 1.31 for predicting no change", "least_change_taken_as_resolved": "0.65 eV"}, "hole barrier": {"bar": "missed, with an error in a change of substrate of 0.80 eV, against a bar of 0.40 and 1.71 for predicting no change", "least_change_taken_as_resolved": "0.8 eV"}}, "failed": {"a barrier's change between two metals on one substrate": "an error of 0.44 eV, against a bar of 0.40 and 0.38 for predicting no change", "work of separation": "an error in a change of 1.04 J/m², against a bar of 0.45 and 0.54 for predicting no change"}}, "known_limit": "Against measurements of liquid metals on crystals with a gap, this method's works of separation did worse than predicting no change. They are those of ideal, clean faces, and can be many times the measured ones, above all on diamond, SiC and nitrides.", "warnings": ["Only those faces of SrNb₂O₆ that have small cells were tried, so it may have one of lower energy.", "Nothing tests how far the two crystals would react in time, or whether this interface could be grown. Other faces, endings or oxygen contents can give very different values."], "caution": "Some of these results are doubtful; see the notes after them.", "substrate": {"formula": "SrNb2O6", "space_group": "P2_1/c", "lattice_lengths_A": [7.688, 5.586, 11.003], "face": "(101)", "cells_in_the_ending": 1, "outer_planes_before_relaxing": "O, O₂ at 0.6 Å, Nb₂O₂ at 1.0 Å, SrO at 1.5 Å (the cut goes through a plane of O₂, and leaves it partly filled, with O)", "on_the_relaxed_bare_face": "each element's outermost atom lies at a depth of 0.0 Å for O, 1.4 Å for Sr and 1.5 Å for Nb", "hse06_gap_eV": 4.51, "r2scan_rvv10_gap_without_spin_orbit_coupling_eV": 3.51, "spin_orbit_coupling_included": true, "bare_ionisation_energy_eV": 8.46, "bare_electron_affinity_eV": 3.95}, "film": {"formula": "AuSn", "space_group": "P6_3/mmc", "lattice_lengths_A": [4.334, 4.334, 5.586], "face": "(10-10)", "cells_in_the_ending": 1, "outer_planes_before_relaxing": "Sn, Au₂ at 1.3 Å, Sn at 2.5 Å", "on_the_relaxed_bare_face": "each element's outermost atom lies at a depth of 0.0 Å for Sn and 1.1 Å for Au", "note": "The lattice lengths are the unstrained crystal's, and the bare levels the strained film's.", "bare_work_function_eV": 4.36}, "fit": "3 cells of AuSn(10-10) on 1 of SrNb₂O₆(101), with [0001] along [010], in 75.2 Å² and 156 atoms; the film is strained by +3.5% and +0.0% in the plane and −2.4% along its normal", "values": {"electron_barrier_eV": 0.31, "hole_barrier_eV": 4.2, "work_of_separation_J_per_m2": 0.46, "shortest_distance_across_A": 2.25, "interface_dipole_eV": 0.1}, "standard_errors": {"electron_barrier_eV": 0.2, "hole_barrier_eV": 0.2, "interface_dipole_eV": 0.2}, "definitions": {"electron_barrier_eV": "The substrate's conduction edge less the Fermi level.", "hole_barrier_eV": "The Fermi level less the substrate's valence edge.", "work_of_separation_J_per_m2": "The energy to part the interface into two relaxed slabs, with the film still strained.", "shortest_distance_across_A": "The shortest distance between an atom of the substrate and one of the film.", "interface_dipole_eV": "How far joining raises the film's levels against the substrate's, from where a common vacuum level puts them.", "standard_errors": "Rough allowances for tied endings, a field in a slab, charge in r²SCAN's bands or a semimetal's gap on the k-mesh. They aren't statistical, and leave out the method's own error."}, "search": ["the learned potential PET-MAD, with D3's dispersion, relaxed 32 placings, and has a work of separation of 0.56 J/m² for this one", "SrNb₂O₆ ends, before relaxing and in one cell of its face, in O, O₂ at 0.6 Å, Nb₂O₂ at 1.0 Å, SrO at 1.5 Å (the cut goes through a plane of O₂, and leaves it partly filled, with O)", "AuSn ends, before relaxing and in one cell of its face, in Sn, Au₂ at 1.3 Å, Sn at 2.5 Å"], "other_endings": [], "bonding": "shortest distance across 2.25 Å (Sn–O, the film's atom first); contacts within 1.17 times their covalent radii and 0.7 Å of both atoms' shortest: Sn–O 4.0 per nm² at 2.25–2.31 Å, Au–Nb 1.3 per nm² at 3.12 Å, Sn–Nb 1.3 per nm² at 3.14 Å", "structure": {"cell_A": [[5.586, 0.0, 0.0], [0.0, 13.462, 0.0], [0.0, 0.0, 48.0]], "symbols": "O O O O Nb O Nb Sr O O Sr Nb O Nb O O O O O O O O Nb O Nb Sr O O Sr Nb O Nb O O O O O O O O Nb O Nb Sr O O Sr Nb O Nb O O O O O O O O Nb O Nb Sr O O Sr Nb O Nb O O O O O O O O Nb O Nb Sr O O Sr Nb O Nb O O O O O O O O Nb O Nb Sr O O Sr Nb O Nb O O O O Sn Au Au Sn Sn Au Au Sn Sn Au Au Sn Sn Au Au Sn Sn Au Au Sn Sn Au Au Sn Sn Au Au Sn Sn Au Au Sn Sn Au Au Sn Sn Au Au Sn Sn Au Au Sn Sn Au Au Sn", "substrate_atoms": 108, "positions_from_the_learned_potential_A": [[3.03, 0.46, 7.4], [4.66, 6.92, 7.82], [0.66, 4.1, 8.24], [3.69, 10.93, 8.34], [2.61, 1.32, 8.84], [1.75, 8.81, 8.43], [0.17, 7.81, 8.91], [2.81, 5.28, 8.82], [3.66, 2.92, 8.9], [0.7, 1.45, 9.09], [5.27, 12.52, 9.33], [2.9, 9.95, 9.57], [4.67, 8.91, 9.91], [5.56, 3.25, 9.64], [0.96, 6.52, 9.97], [3.14, 0.13, 10.16], [1.52, 11.08, 10.27], [4.48, 4.79, 10.57], [1.3, 3.92, 10.84], [3.95, 11.17, 11.07], [2.47, 8.63, 11.35], [4.81, 2.1, 11.45], [0.23, 5.6, 11.75], [0.78, 13.23, 11.67], [2.58, 12.29, 11.77], [0.18, 9.73, 12.1], [4.84, 7.16, 12.19], [2.07, 6.02, 12.38], [3.04, 3.6, 12.55], [5.39, 0.97, 12.78], [3.58, 13.45, 12.87], [2.94, 7.65, 12.85], [2.0, 11.12, 13.11], [5.4, 4.56, 13.22], [1.23, 2.04, 13.48], [4.02, 9.25, 13.81], [1.57, 8.47, 13.91], [4.36, 2.21, 14.23], [0.18, 13.16, 14.5], [3.59, 6.59, 14.6], [2.64, 10.11, 14.84], [2.01, 4.27, 14.87], [0.19, 3.32, 14.9], [2.6, 0.67, 15.19], [3.55, 11.69, 15.37], [0.76, 10.55, 15.49], [5.39, 8.1, 15.67], [2.99, 5.45, 15.96], [4.8, 4.5, 15.99], [5.43, 12.12, 16.02], [0.8, 2.18, 16.26], [2.98, 9.07, 16.36], [1.57, 6.56, 16.62], [4.36, 0.3, 16.95], [1.22, 12.99, 17.05], [4.02, 6.73, 17.38], [2.61, 4.22, 17.64], [4.79, 11.11, 17.75], [0.15, 1.17, 17.98], [0.78, 8.79, 18.01], [2.6, 7.84, 18.04], [0.2, 5.19, 18.33], [4.83, 2.74, 18.51], [2.04, 1.6, 18.64], [2.99, 12.62, 18.81], [5.39, 9.97, 19.1], [3.58, 9.02, 19.14], [2.95, 3.18, 19.16], [2.0, 6.7, 19.4], [5.4, 0.13, 19.5], [1.23, 11.08, 19.77], [4.02, 4.82, 20.09], [1.57, 4.04, 20.19], [4.36, 11.25, 20.52], [0.18, 8.72, 20.8], [3.61, 2.18, 20.9], [2.64, 5.64, 21.09], [2.02, 13.3, 21.14], [0.18, 12.37, 21.15], [2.54, 9.68, 21.4], [3.51, 7.27, 21.68], [0.72, 6.09, 21.79], [5.42, 3.63, 21.95], [3.01, 1.03, 22.21], [4.81, 0.07, 22.32], [5.37, 7.63, 22.25], [0.74, 11.22, 22.58], [3.01, 4.62, 22.62], [1.61, 2.11, 22.94], [4.26, 9.4, 23.21], [1.12, 8.57, 23.36], [4.07, 2.22, 23.73], [2.51, 13.13, 23.81], [4.73, 6.72, 24.06], [0.09, 10.11, 24.19], [0.87, 4.43, 24.23], [2.71, 3.42, 24.36], [0.33, 0.8, 24.68], [4.86, 11.84, 24.99], [2.03, 10.43, 24.99], [2.97, 8.1, 25.03], [5.51, 5.57, 25.3], [3.76, 4.59, 25.38], [2.95, 12.02, 25.17], [1.88, 2.46, 25.7], [5.21, 9.15, 25.74], [1.17, 6.79, 25.94], [2.02, 12.91, 26.45], [3.24, 10.26, 40.6], [1.83, 12.5, 39.54], [4.64, 12.5, 39.54], [0.45, 1.28, 38.54], [3.24, 12.5, 37.04], [1.84, 10.25, 35.98], [4.63, 10.25, 35.98], [0.44, 12.49, 34.82], [3.23, 10.25, 33.47], [1.86, 12.49, 32.37], [4.65, 12.49, 32.36], [0.43, 1.29, 31.31], [3.26, 12.59, 29.88], [1.86, 10.13, 28.73], [4.57, 10.35, 28.88], [0.63, 12.56, 28.09], [3.24, 1.29, 40.6], [1.83, 3.53, 39.54], [4.64, 3.53, 39.54], [0.45, 5.77, 38.54], [3.24, 3.52, 37.04], [1.84, 1.28, 35.98], [4.63, 1.28, 35.98], [0.44, 3.52, 34.82], [3.23, 1.28, 33.47], [1.89, 3.55, 32.28], [4.66, 3.55, 32.34], [0.44, 5.77, 31.14], [3.59, 3.63, 29.7], [2.01, 1.47, 29.07], [4.73, 1.35, 28.42], [0.73, 3.41, 27.51], [3.24, 5.77, 40.6], [1.83, 8.01, 39.54], [4.64, 8.02, 39.54], [0.45, 10.26, 38.54], [3.24, 8.01, 37.04], [1.84, 5.76, 35.98], [4.63, 5.76, 35.98], [0.44, 8.01, 34.82], [3.23, 5.76, 33.47], [1.85, 7.99, 32.36], [4.64, 7.99, 32.3], [0.49, 10.23, 31.28], [3.21, 7.94, 29.83], [1.89, 5.64, 28.81], [4.62, 5.92, 28.3], [0.33, 8.16, 27.55]], "relaxed_positions_A": [[3.03, 0.46, 7.4], [4.66, 6.92, 7.82], [0.66, 4.1, 8.24], [3.69, 10.93, 8.34], [2.61, 1.32, 8.84], [1.75, 8.81, 8.43], [0.17, 7.81, 8.91], [2.81, 5.28, 8.82], [3.66, 2.92, 8.9], [0.7, 1.45, 9.09], [5.27, 12.52, 9.33], [2.9, 9.95, 9.57], [4.67, 8.91, 9.91], [5.56, 3.25, 9.64], [0.96, 6.52, 9.97], [3.14, 0.13, 10.16], [1.52, 11.08, 10.27], [4.48, 4.79, 10.57], [1.3, 3.92, 10.84], [3.95, 11.17, 11.07], [2.47, 8.63, 11.35], [4.81, 2.1, 11.45], [0.23, 5.6, 11.75], [0.78, 13.23, 11.67], [2.58, 12.29, 11.77], [0.18, 9.73, 12.1], [4.84, 7.16, 12.19], [2.07, 6.02, 12.38], [3.04, 3.6, 12.55], [5.39, 0.97, 12.78], [3.58, 13.45, 12.87], [2.94, 7.65, 12.85], [2.0, 11.12, 13.11], [5.4, 4.56, 13.22], [1.23, 2.04, 13.48], [4.02, 9.25, 13.81], [1.57, 8.47, 13.91], [4.36, 2.21, 14.23], [0.18, 13.16, 14.5], [3.59, 6.59, 14.6], [2.64, 10.11, 14.84], [2.01, 4.27, 14.87], [0.19, 3.32, 14.9], [2.6, 0.67, 15.19], [3.55, 11.69, 15.37], [0.76, 10.55, 15.49], [5.39, 8.1, 15.67], [2.99, 5.45, 15.96], [4.8, 4.5, 15.99], [5.43, 12.12, 16.02], [0.8, 2.18, 16.26], [2.98, 9.07, 16.36], [1.57, 6.56, 16.62], [4.36, 0.3, 16.95], [1.22, 12.99, 17.05], [4.02, 6.73, 17.38], [2.61, 4.22, 17.64], [4.79, 11.11, 17.75], [0.15, 1.17, 17.98], [0.78, 8.79, 18.01], [2.6, 7.84, 18.04], [0.2, 5.19, 18.33], [4.83, 2.74, 18.51], [2.04, 1.6, 18.64], [2.99, 12.62, 18.81], [5.39, 9.97, 19.1], [3.58, 9.02, 19.14], [2.95, 3.18, 19.16], [2.0, 6.7, 19.4], [5.4, 0.13, 19.5], [1.23, 11.08, 19.77], [4.02, 4.82, 20.09], [1.57, 4.04, 20.19], [4.36, 11.25, 20.52], [0.18, 8.72, 20.79], [3.62, 2.18, 20.87], [2.64, 5.65, 21.13], [2.02, 13.31, 21.14], [0.2, 12.35, 21.19], [2.56, 9.69, 21.44], [3.53, 7.27, 21.66], [0.73, 6.11, 21.79], [5.41, 3.65, 21.98], [3.02, 1.05, 22.22], [4.81, 0.06, 22.3], [5.38, 7.66, 22.28], [0.78, 11.21, 22.56], [3.02, 4.64, 22.62], [1.61, 2.11, 22.92], [4.31, 9.36, 23.22], [1.16, 8.55, 23.37], [4.07, 2.21, 23.68], [2.51, 13.15, 23.81], [4.74, 6.71, 24.06], [0.13, 10.1, 24.26], [0.88, 4.37, 24.27], [2.68, 3.38, 24.43], [0.33, 0.82, 24.67], [4.91, 11.84, 24.92], [2.04, 10.45, 24.99], [2.98, 8.09, 25.09], [5.5, 5.55, 25.33], [3.74, 4.57, 25.4], [3.0, 12.04, 25.17], [1.98, 2.32, 25.69], [5.2, 9.18, 25.78], [1.19, 6.75, 25.96], [2.19, 12.91, 26.51], [3.21, 10.25, 40.63], [1.81, 12.49, 39.58], [4.61, 12.5, 39.57], [0.42, 1.27, 38.57], [3.21, 12.49, 37.07], [1.82, 10.24, 36.01], [4.61, 10.24, 36.01], [0.42, 12.49, 34.85], [3.21, 10.24, 33.51], [1.83, 12.5, 32.39], [4.61, 12.46, 32.37], [0.38, 1.28, 31.31], [3.16, 12.59, 29.87], [1.79, 10.23, 28.77], [4.53, 10.31, 28.94], [0.49, 12.56, 27.96], [3.21, 1.28, 40.63], [1.81, 3.52, 39.58], [4.61, 3.52, 39.57], [0.42, 5.76, 38.57], [3.21, 3.51, 37.07], [1.82, 1.27, 36.01], [4.61, 1.27, 36.01], [0.42, 3.51, 34.85], [3.21, 1.27, 33.51], [1.85, 3.55, 32.29], [4.62, 3.53, 32.39], [0.32, 5.77, 31.15], [3.44, 3.66, 29.75], [1.94, 1.46, 29.0], [4.71, 1.36, 28.67], [0.53, 3.52, 27.65], [3.21, 5.76, 40.63], [1.81, 8.01, 39.58], [4.61, 8.01, 39.57], [0.42, 10.25, 38.57], [3.21, 8.0, 37.07], [1.82, 5.76, 36.01], [4.61, 5.76, 36.01], [0.42, 8.0, 34.85], [3.21, 5.76, 33.51], [1.81, 7.95, 32.38], [4.59, 8.0, 32.34], [0.47, 10.22, 31.3], [3.18, 7.98, 29.85], [1.81, 5.7, 28.88], [4.54, 5.96, 28.27], [0.38, 8.14, 27.62]], "largest_force_eV_per_A": 0.056}, "notes_on_the_results": {"warnings": ["SrNb₂O₆'s bare levels, and so the dipole, are those of its partly filled plane, and may be far from a real surface's. So may the line-up, where the crystals hardly bond.", "The Fermi level has reached r²SCAN's own conduction band, whose carriers hold it back, so the barriers are less sure. The edges are read just behind the relaxed atoms."]}, "run_times": ["structure search with the learned potential PET-MAD and D3 (156 atoms): 537 s on 16 vCPUs (AMD EPYC).", "r²SCAN+rVV10 potentials and edges of a bulk crystal in our DFT code (36 atoms): 17 s on 16 vCPUs (AMD EPYC).", "HSE06 band edges of a bulk crystal in our DFT code (36 atoms): 12 s on 60 vCPUs (AMD EPYC).", "r²SCAN+rVV10 relaxation of a slab in our DFT code, 3 runs (48 to 156 atoms): 95 to 588 s each on 16 vCPUs (AMD EPYC, Intel Xeon).", "r²SCAN+rVV10 single point of a slab in our DFT code (156 atoms): 479 s on 60 vCPUs (Intel Xeon).", "r²SCAN+rVV10 single point of a slab in our DFT code, 2 runs (48 to 108 atoms): 117 to 469 s each on 16 vCPUs (Intel Xeon)."]}